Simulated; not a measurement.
{"formula": "K2Al(IO3)6", "space_group": "R-3", "property": "magnetic ground state among collinear orders", "method": {"name": "r²SCAN", "program": "dft", "known_error": "On oxides and halides that come out as metals without a U in our tests, it told rightly whether a magnet has a net moment or is an antiferromagnet in 25 of 44, and gave moments to 32 of 38 that have no magnetic order. Its competing phases and elements may have used any of our builds. Put on one zero, their energies agreed within 0.13 meV per atom in nine of ten, but about one magnetic run in fifty ended in another state."}, "notes": ["The moments are spins alone, and a site's is that within a sphere whose radius is about 0.4 of its atom's shortest bond.", "A label such as O1 counts that element's sites, in the structure's order.", "The values with spin–orbit coupling rest on a further run, with no atom moved and the spins started along c. All the others leave it out.", "Without a U, r²SCAN can turn an insulating oxide or halide with moments into a metal.", "r²SCAN can give a metal moments that are too large, or that the real one lacks, and can choose the wrong order."], "caution": "Some of these results are doubtful; see the notes after them.", "values": {"magnetic_order": "ferromagnetic", "kind_of_order_is_decided_in_this_method": false, "net_moment_μB_per_formula_unit": 0.84, "magnetisation_T": 0.024, "site_moments_μB": {"O1": 0.05, "O2": 0.03}, "spin_polarisation_at_fermi_level_percent": -23, "with_spin_orbit": {"net_spin_moment_μB_per_formula_unit": 0.84}, "without_it_on_the_same_k_points": {"net_spin_moment_μB_per_formula_unit": 0.85}, "list_of_orders": [{"order": "parallel spins", "energy_meV_per_magnetic_atom": 0}, {"order": "no moments", "energy_meV_per_magnetic_atom": 0.8}]}, "structure": {"cell": {"a": 11.211, "c": 11.182}, "sites": [["K", "6c", 0, 0, 0.3252], ["Al", "3a", 0, 0, 0], ["I", "18f", 0.023, 0.4093, 0.775], ["O", "18f", 0.0473, 0.5689, 0.3654], ["O", "18f", 0.0661, 0.5414, 0.1194], ["O", "18f", 0.0682, 0.1541, 0.1046]], "relaxed_in": "r²SCAN", "starting_structure": "a guess, made by putting other elements into another crystal's structure, and relaxing or resizing it with learned potentials"}, "ground_state": {"method": "r²SCAN", "program": "dft", "energy_above_hull_meV_per_atom": 18}, "notes_on_the_results": {"notes": ["By their coarse meshes of k-points, the list's energies can be several meV off.", "The polarisation is averaged over about 0.1 eV, and is negative since it favours the minority spin.", "The magnetic order is undecided, since no order with opposed spins was tried. The values are for parallel spins.", "This is the lowest state found from two collinear starts. The list's distances and energies, per magnetic atom, are from rougher runs with fewer k-points, on the structure relaxed from parallel spins. With the full k-points, and relaxed only where that promised a gain, the best other state lies 0.7 meV per magnetic atom higher. The atoms that count as magnetic here are 2/3 of the O.", "The ground state's Fermi level lies about 0.1 eV below a gap of about 3.7 eV, with 1 hole between them for every 27 atoms. A functional without exact exchange, or a high symmetry, can spread out a carrier that the real crystal traps. The majority spin has a gap of 3.89 eV, with the Fermi level within 0.05 eV of its lower edge."]}}